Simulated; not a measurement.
{"material": "Amm2 BaTiO₃(100) on C2/m Al₂O₃(100)", "family": "junctions of semiconductors and insulators", "design": {"substrate": "Al2O3 C2/m", "film": "BaTiO3 Amm2", "fit": 1}, "method": "One abrupt interface between two stoichiometric slabs in vacuum, at 0 K, with the film strained to the substrate. Indices are on the axes of each space group's standard setting. Each crystal was relaxed beforehand in r²SCAN+rVV10 in VASP. The learned potential PET-MAD ranked its faces and endings, and with D3 chose the arrangement, and but for magnetic metals and some other magnets set the film's thinning and inner displacements and each slab's far face, which DFT holds as they are. r²SCAN+rVV10 in our DFT code (PAW, 480 eV, dipole correction) relaxed up to 6 Å on each side of the interface, and the same atoms of each slab alone, for up to three pairs of endings. The values are those of the pair with the highest work of separation less the cost of its two cuts, which is the potential's less what the bare slabs gain in DFT. Band edges are those of the unstrained bulk crystals in HSE06, plus any spin–orbit shift from r²SCAN in VASP, lined up by the atoms' potentials in each slab's middle, and followed to the interface along any field there.", "check_against_measurements": {"summary": "The valence offsets were compared with published measurements on 103 pairs, whatever face was measured, and the conduction offsets on 40, many of them derived from measured gaps. They were 0.91 and 0.93 eV off (root mean square). Half of the valence offsets were within 0.38 eV, but 19 missed by over 1 eV, and the worst by 3.9 eV. Sorted afterwards, those with a face that is said to be made neutral by a partly filled plane, or with a warning of a field, did no better than predicting no change, and those with a gap of over 6 eV were about 1.2 eV off. The work and the dipole are unchecked. About a fifth of the library was added after this comparison: most of its magnets, ordered alloys and semimetals, every crystal of over 24 atoms, and those with Pr, Nd or a noble gas.", "properties": {"valence offset": {"bar": "missed, with a mean error in a change of 0.92 eV, against a bar of 0.35 and 1.76 for predicting no change", "least_change_taken_as_resolved": "0.95 eV"}, "conduction offset": {"bar": "missed, with a mean error in a change of 0.70 eV, against a bar of 0.35 and 1.42 for predicting no change", "least_change_taken_as_resolved": "0.95 eV"}}}, "known_limit": "Our DFT code often warns that a k-mesh, which is shifted off Γ, lacks the crystal's symmetry. For 107 bulk crystals with that warning, the HSE06 gaps were within 0.1 eV of VASP's. Its effect on the slabs is untested.", "warnings": ["Nothing tests how far the two crystals would react in time, or whether this interface could be grown. Other faces, endings or oxygen contents can give very different values."], "substrate": {"formula": "Al2O3", "space_group": "C2/m", "lattice_lengths_A": [11.754, 2.903, 5.61], "face": "(100)", "cells_in_the_ending": 1, "outer_planes_before_relaxing": "AlO₂, Al at 0.9 Å, O₂ at 2.0 Å", "on_the_relaxed_bare_face": "each element's outermost atom lies at a depth of 0.0 Å for O and 0.3 Å for Al", "hse06_gap_eV": 6.64, "r2scan_rvv10_gap_without_spin_orbit_coupling_eV": 5.57, "spin_orbit_coupling_included": false, "bare_ionisation_energy_eV": 7.94, "bare_electron_affinity_eV": 1.3}, "film": {"formula": "BaTiO3", "space_group": "Amm2", "lattice_lengths_A": [3.972, 5.668, 5.683], "face": "(100)", "cells_in_the_ending": 1, "outer_planes_before_relaxing": "TiO₂, BaO at 2.0 Å", "on_the_relaxed_bare_face": "each element's outermost atom lies at a depth of 0.0 Å for O, 0.1 Å for Ti and 1.9 Å for Ba", "note": "The lattice lengths are the unstrained crystal's, and the bare levels the strained film's.", "hse06_gap_eV": 3.52, "r2scan_rvv10_gap_without_spin_orbit_coupling_eV": 2.44, "spin_orbit_coupling_included": true, "bare_ionisation_energy_eV": 7.45, "bare_electron_affinity_eV": 3.94}, "fit": "2 cells of BaTiO₃(100) on 2 of Al₂O₃(100), with [010] along [001], in 32.6 Å² and 130 atoms; the film is strained by +2.1% and −1.0% in the plane and +0.0% along its normal", "values": {"valence_offset_eV": -0.18, "conduction_offset_eV": -3.31, "work_of_separation_J_per_m2": 2.06, "shortest_distance_across_A": 1.94, "interface_dipole_eV": -0.67, "alignment": "staggered (type II), with the lower conduction edge in BaTiO₃ and the higher valence edge in Al₂O₃"}, "standard_errors": {}, "definitions": {"valence_offset_eV": "The film's valence edge less the substrate's.", "conduction_offset_eV": "The film's conduction edge less the substrate's.", "work_of_separation_J_per_m2": "The energy to part the interface into two relaxed slabs, with the film still strained.", "shortest_distance_across_A": "The shortest distance between an atom of the substrate and one of the film.", "interface_dipole_eV": "How far joining raises the film's levels against the substrate's, from where a common vacuum level puts them."}, "search": ["the learned potential PET-MAD, with D3's dispersion, relaxed 30 placings of 2 pairs of endings, and has a work of separation of 2.10 J/m² for this one", "Al₂O₃ ends, before relaxing and in one cell of its face, in AlO₂, Al at 0.9 Å, O₂ at 2.0 Å", "BaTiO₃ ends, before relaxing and in one cell of its face, in TiO₂, BaO at 2.0 Å"], "other_endings": ["in the same DFT with BaTiO₃ ending in BaO, TiO₂ at 2.0 Å, which ranks 1.25 J/m² behind: valence offset +0.98 eV, conduction offset −2.14 eV, dipole −2.99 eV and work of separation 0.80 J/m², with a bare ionisation energy of 3.96 eV for BaTiO₃ and O–Al nearest across (its joined cell's furthest atom, of Al, moved 0.38 Å)"], "bonding": "shortest distance across 1.94 Å (O–Al, the film's atom first); contacts within 1.17 times their covalent radii and 0.7 Å of both atoms' shortest: O–Al 6.1 per nm² at 1.94 Å, Ti–O 6.1 per nm² at 2.03–2.04 Å", "structure": {"cell_A": [[0.0, 5.61, 0.0], [-5.806, 0.0, 0.0], [0.0, 0.0, 53.76]], "symbols": "O O Al Al O O Al Al O O O O Al Al O O Al Al O O O O Al Al O O Al Al O O O O Al Al O O Al Al O O O O Al Al O O Al Al O O O O Al Al O O Al Al O O O O Al Al O O Al Al O O O O Al Al O O Al Al O O Ba O Ti O O Ba O Ti O O Ba O Ti O O Ba O Ti O O Ba O Ti O O Ba O Ti O O Ba O Ti O O Ba O Ti O O Ba O Ti O O Ba O Ti O O", "substrate_atoms": 80, "positions_from_the_learned_potential_A": [[-1.45, 1.14, 6.5], [-1.45, 4.31, 6.53], [-2.9, 5.53, 6.76], [-1.45, 2.72, 7.34], [-2.9, 2.7, 8.36], [-2.9, 5.56, 8.58], [-1.45, 5.52, 9.55], [-2.9, 2.8, 10.24], [-1.45, 3.97, 10.33], [-1.45, 1.45, 10.44], [-2.9, 2.64, 12.18], [-0.0, 0.11, 12.31], [-1.45, 1.28, 12.35], [-2.9, 4.16, 13.12], [-1.45, 4.11, 14.1], [-1.45, 1.41, 14.21], [-2.9, 1.36, 15.2], [-1.45, 4.23, 15.96], [-2.9, 5.41, 16.01], [-0.0, 2.88, 16.13], [-1.45, 4.06, 17.89], [-1.45, 1.53, 18.01], [-2.9, 2.71, 18.06], [-1.45, 5.59, 18.82], [-2.9, 5.54, 19.81], [-2.9, 2.83, 19.92], [-1.45, 2.78, 20.9], [-2.9, 0.05, 21.67], [-1.45, 1.23, 21.71], [-1.45, 4.31, 21.84], [-2.9, 5.49, 23.59], [-5.8, 2.94, 23.7], [-1.45, 4.13, 23.75], [-2.9, 1.41, 24.54], [-1.44, 1.38, 25.52], [-1.46, 4.23, 25.61], [-0.01, 4.3, 26.58], [-1.44, 1.42, 27.41], [-0.0, 2.77, 27.54], [-5.8, 0.22, 27.4], [-4.35, 1.14, 6.5], [-4.35, 4.31, 6.53], [-5.81, 5.53, 6.76], [-4.35, 2.72, 7.34], [-5.81, 2.7, 8.36], [-5.8, 5.56, 8.58], [-4.35, 5.52, 9.55], [-5.8, 2.8, 10.24], [-4.35, 3.97, 10.33], [-4.35, 1.45, 10.44], [-5.81, 2.64, 12.18], [-2.9, 0.11, 12.31], [-4.35, 1.28, 12.35], [0.0, 4.16, 13.12], [-4.35, 4.11, 14.1], [-4.35, 1.41, 14.21], [0.0, 1.36, 15.2], [-4.35, 4.23, 15.96], [0.0, 5.41, 16.01], [-2.9, 2.88, 16.13], [-4.35, 4.06, 17.89], [-4.35, 1.53, 18.01], [0.0, 2.71, 18.06], [-4.35, 5.59, 18.82], [0.0, 5.54, 19.81], [0.0, 2.83, 19.92], [-4.35, 2.78, 20.9], [0.0, 0.05, 21.67], [-4.35, 1.23, 21.71], [-4.35, 4.31, 21.84], [-5.81, 5.48, 23.59], [-2.9, 2.95, 23.7], [-4.36, 4.12, 23.75], [-5.8, 1.4, 24.54], [-4.35, 1.37, 25.52], [-4.36, 4.23, 25.61], [-2.91, 4.12, 26.57], [-4.34, 1.37, 27.41], [-2.9, 2.58, 27.37], [-2.91, 0.03, 27.55], [-5.61, 0.0, 47.21], [-2.84, 5.61, 47.26], [-2.67, 5.61, 45.37], [-1.38, 4.23, 45.36], [-1.38, 1.38, 45.36], [-5.64, 0.0, 43.33], [-2.84, 5.61, 43.34], [-2.64, 0.01, 41.37], [-1.41, 4.22, 41.37], [-1.42, 1.38, 41.37], [-5.64, 0.0, 39.38], [-2.83, 5.61, 39.39], [-2.64, 0.01, 37.4], [-1.41, 4.22, 37.4], [-1.42, 1.38, 37.4], [-5.64, 0.0, 35.42], [-2.83, 5.61, 35.42], [-2.64, 5.6, 33.46], [-1.41, 4.23, 33.42], [-1.41, 1.37, 33.45], [-5.64, 0.05, 31.4], [-2.84, 0.04, 31.46], [-2.64, 5.49, 29.56], [-1.39, 4.2, 29.6], [-1.49, 1.35, 29.35], [-2.71, 2.81, 47.21], [-5.75, 2.8, 47.26], [-5.57, 2.8, 45.37], [-4.28, 1.42, 45.36], [-4.28, 4.19, 45.36], [-2.73, 2.81, 43.33], [-5.74, 2.8, 43.34], [-5.54, 2.81, 41.37], [-4.31, 1.42, 41.37], [-4.32, 4.18, 41.37], [-2.74, 2.81, 39.38], [-5.74, 2.8, 39.39], [-5.54, 2.81, 37.4], [-4.31, 1.42, 37.4], [-4.32, 4.18, 37.4], [-2.74, 2.81, 35.42], [-5.74, 2.8, 35.42], [-5.54, 2.81, 33.46], [-4.31, 1.44, 33.45], [-4.31, 4.18, 33.43], [-2.74, 2.76, 31.4], [-5.74, 2.77, 31.46], [-5.54, 2.93, 29.56], [-4.39, 1.47, 29.35], [-4.29, 4.21, 29.6]], "relaxed_positions_A": [[-1.45, 1.14, 6.5], [-1.45, 4.31, 6.53], [-2.9, 5.53, 6.76], [-1.45, 2.72, 7.34], [-2.9, 2.7, 8.36], [-2.9, 5.56, 8.58], [-1.45, 5.52, 9.55], [-2.9, 2.8, 10.24], [-1.45, 3.97, 10.33], [-1.45, 1.45, 10.44], [-2.9, 2.64, 12.18], [0.0, 0.11, 12.31], [-1.45, 1.28, 12.35], [-2.9, 4.16, 13.12], [-1.45, 4.11, 14.1], [-1.45, 1.41, 14.21], [-2.9, 1.36, 15.2], [-1.45, 4.23, 15.96], [-2.9, 5.41, 16.01], [0.0, 2.88, 16.13], [-1.45, 4.06, 17.89], [-1.45, 1.53, 18.01], [-2.9, 2.71, 18.06], [-1.45, 5.59, 18.82], [-2.9, 5.54, 19.81], [-2.9, 2.83, 19.92], [-1.45, 2.78, 20.9], [-2.9, 0.05, 21.67], [-1.45, 1.23, 21.71], [-1.45, 4.31, 21.84], [-2.9, 5.49, 23.6], [-5.81, 2.95, 23.71], [-1.45, 4.13, 23.76], [-2.9, 1.4, 24.55], [-1.45, 1.38, 25.53], [-1.46, 4.23, 25.62], [-0.01, 4.3, 26.59], [-1.44, 1.42, 27.42], [-0.01, 2.77, 27.55], [-5.8, 0.22, 27.41], [-4.35, 1.14, 6.5], [-4.35, 4.31, 6.53], [-5.81, 5.53, 6.76], [-4.35, 2.72, 7.34], [-5.81, 2.7, 8.36], [-5.8, 5.56, 8.58], [-4.35, 5.52, 9.55], [-5.8, 2.8, 10.24], [-4.35, 3.97, 10.33], [-4.35, 1.45, 10.44], [-5.81, 2.64, 12.18], [-2.9, 0.11, 12.31], [-4.35, 1.28, 12.35], [0.0, 4.16, 13.12], [-4.35, 4.11, 14.1], [-4.35, 1.41, 14.21], [0.0, 1.36, 15.2], [-4.35, 4.23, 15.96], [0.0, 5.41, 16.01], [-2.9, 2.88, 16.13], [-4.35, 4.06, 17.89], [-4.35, 1.53, 18.01], [0.0, 2.71, 18.06], [-4.35, 5.59, 18.82], [0.0, 5.54, 19.81], [0.0, 2.83, 19.92], [-4.35, 2.78, 20.9], [0.0, 0.05, 21.67], [-4.35, 1.23, 21.71], [-4.35, 4.31, 21.84], [-5.81, 5.48, 23.6], [-2.9, 2.95, 23.72], [-4.36, 4.12, 23.76], [-5.8, 1.4, 24.54], [-4.35, 1.37, 25.53], [-4.36, 4.23, 25.62], [-2.91, 4.12, 26.58], [-4.34, 1.37, 27.42], [-2.9, 2.58, 27.38], [-2.91, 0.03, 27.56], [-5.61, 0.0, 47.22], [-2.84, 5.61, 47.26], [-2.67, 5.61, 45.38], [-1.38, 4.23, 45.36], [-1.38, 1.38, 45.36], [-5.63, 0.0, 43.34], [-2.83, 5.61, 43.34], [-2.64, 0.01, 41.38], [-1.41, 4.22, 41.38], [-1.42, 1.37, 41.38], [-5.64, 0.0, 39.39], [-2.83, 5.61, 39.39], [-2.64, 0.01, 37.41], [-1.41, 4.22, 37.41], [-1.42, 1.37, 37.41], [-5.64, 0.0, 35.42], [-2.83, 5.61, 35.42], [-2.64, 5.6, 33.46], [-1.41, 4.23, 33.43], [-1.41, 1.37, 33.46], [-5.64, 0.05, 31.41], [-2.84, 0.04, 31.47], [-2.64, 5.48, 29.57], [-1.38, 4.2, 29.61], [-1.49, 1.34, 29.36], [-2.71, 2.81, 47.22], [-5.74, 2.8, 47.26], [-5.57, 2.8, 45.38], [-4.28, 1.42, 45.36], [-4.28, 4.18, 45.36], [-2.73, 2.81, 43.34], [-5.74, 2.8, 43.34], [-5.54, 2.81, 41.38], [-4.31, 1.42, 41.38], [-4.32, 4.18, 41.38], [-2.74, 2.81, 39.39], [-5.73, 2.8, 39.39], [-5.54, 2.81, 37.41], [-4.31, 1.42, 37.41], [-4.32, 4.18, 37.41], [-2.74, 2.81, 35.42], [-5.73, 2.8, 35.42], [-5.54, 2.81, 33.46], [-4.31, 1.44, 33.46], [-4.31, 4.18, 33.43], [-2.74, 2.75, 31.41], [-5.74, 2.77, 31.47], [-5.54, 2.93, 29.57], [-4.39, 1.47, 29.36], [-4.28, 4.21, 29.61]], "largest_force_eV_per_A": 0.061}, "notes_on_the_results": {"warnings": ["In the slab of BaTiO₃, the elements' potentials have shifted from the bulk's by amounts that differ by 0.27 eV, and their mean places its edges."]}, "run_times": ["structure search with the learned potential PET-MAD and D3 (130 atoms): 289 s on 16 vCPUs (AMD EPYC).", "r²SCAN+rVV10 potentials and edges of a bulk crystal in our DFT code, 2 runs (5 to 10 atoms): 5 to 17 s each on 16 vCPUs (Intel Xeon).", "HSE06 band edges of a bulk crystal in our DFT code, 2 runs (5 to 10 atoms): 19 to 27 s each on 16 vCPUs (Intel Xeon).", "r²SCAN+rVV10 relaxation of a slab in our DFT code, 5 runs (50 to 130 atoms): 60 to 434 s each on 16 vCPUs (AMD EPYC, Intel Xeon).", "r²SCAN+rVV10 single point of a slab in our DFT code, 5 runs (50 to 130 atoms): 22 to 143 s each on 16 vCPUs (AMD EPYC, Intel Xeon)."]}